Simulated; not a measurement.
{"material": "R-3m B₁₃C₂(0001) on Pmc2₁ InGaN₂(010) [wurtzite (10-10)]", "family": "metals on semiconductors and insulators", "design": {"substrate": "InGaN2", "film": "B13C2", "fit": 1}, "method": "One abrupt interface between two stoichiometric slabs in vacuum, at 0 K, with the film strained to the substrate. Indices are on the axes of each space group's standard setting. Each crystal was relaxed beforehand in r²SCAN+rVV10 in VASP. The learned potential PET-MAD ranked its faces and endings, and with D3 chose the arrangement, and but for magnetic metals and some other magnets set the film's thinning and inner displacements and each slab's far face, which DFT holds as they are. r²SCAN+rVV10 in our DFT code (PAW, 480 eV, dipole correction) relaxed up to 6 Å on each side of the interface, and the same atoms of each slab alone, for up to three pairs of endings. The values are those of the pair with the highest work of separation less the cost of its two cuts, which is the potential's less what the bare slabs gain in DFT. That pair's bare film is then compared, by its shape, with a table, made once beforehand, of the substrates that this library's calculations relaxed for the same cut of its face. Here the most like of them lies clearly above the lowest in a cell that tiles this one, of those with no more paired anions. So the film is also started from that lowest slab, strained to fit, and relaxed and run in the same way as the search's. It ends 0.11 J/m² lower, so the work of separation, the film's bare levels and the dipole are that film's. Band edges are those of the unstrained bulk crystals in HSE06, plus any spin–orbit shift, lined up by the atoms' potentials in each slab's middle, and followed to the interface along any field there. The spin–orbit shifts of InGaN₂ are from r²SCAN in VASP.", "check_against_measurements": {"summary": "The barriers were compared with published measurements on 249 pairs, whatever face was measured and with a pair's two barriers related by its measured gap, and were 0.45 eV off for electrons and 0.53 for holes (root mean square), with the largest misses on wide gaps. Their differences between two substrates under one metal beat predicting none, though for electrons only narrowly without the gaps of over 5 eV, but those between two metals on one substrate didn't: they were 0.44 eV off against 0.38, though 70% of those measured at 0.2 eV or more had the right sign. The works were compared with those of 62 pairs, mostly from liquid drops on ceramics or glass and then raised by 28% (the median by which the solid metals' calculated surface energies exceed their liquids' measured surface tensions), and were 0.76 J/m² too high on average, most of all on nitrides, SiC and diamond, and their differences were worse than predicting none (1.04 against 0.54 J/m²). The dipole is unchecked. Where two metals' barriers were calculated to differ by 0.65 eV or more, the measured difference was typically a third of that, so a ranking of metals is the calculation's, and may not hold in real contacts. The 25 electron barriers that were calculated at 0.6 eV or less, with 1.5 eV or more for holes, were 0.5 eV too low on average. About a fifth of the library was added after this comparison: most of its magnets, ordered alloys and semimetals, every crystal of over 24 atoms, and those with Pr, Nd or a noble gas. Eleven electron barriers with those metals, seven of them Cr's, were then 0.77 eV off, or 0.43 without Cr on BN, which was 2.2 eV too low. Three more were stopped unfinished.", "properties": {"electron barrier": {"bar": "missed, with an error in a change of substrate of 0.63 eV, against a bar of 0.40 and 1.31 for predicting no change", "least_change_taken_as_resolved": "0.65 eV"}, "hole barrier": {"bar": "missed, with an error in a change of substrate of 0.80 eV, against a bar of 0.40 and 1.71 for predicting no change", "least_change_taken_as_resolved": "0.8 eV"}}, "failed": {"a barrier's change between two metals on one substrate": "an error of 0.44 eV, against a bar of 0.40 and 0.38 for predicting no change", "work of separation": "an error in a change of 1.04 J/m², against a bar of 0.45 and 0.54 for predicting no change"}}, "known_limit": "Against measurements of liquid metals on crystals with a gap, this method's works of separation did worse than predicting no change. They are those of ideal, clean faces, and can be many times the measured ones, above all on diamond, SiC and nitrides.", "warnings": ["Under this face, InGaN₂'s ordered cell has planes with unlike shares of In and Ga, where a random alloy's are alike. So its bare levels and the values belong to this ordering and ending, and needn't be the alloy's.", "InGaN₂ is a small ordered cell, which stands for a crystal whose mixed atoms are usually disordered. Its gap and band edges may differ from a random one's by a few tenths of an eV.", "Nothing tests how far the two crystals would react in time, or whether this interface could be grown. Other faces, endings or oxygen contents can give very different values."], "caution": "Some of these results are doubtful; see the notes after them.", "substrate": {"formula": "InGaN2", "space_group": "Pmc2_1", "lattice_lengths_A": [3.341, 5.848, 5.45], "face": "(010)", "cells_in_the_ending": 1, "outer_planes_before_relaxing": "InN, GaN at 1.0 Å, GaN at 2.8 Å", "on_the_relaxed_bare_face": "each element's outermost atom lies at a depth of 0.0 Å for N, 0.2 Å for In and 0.8 Å for Ga", "hse06_gap_eV": 1.59, "r2scan_rvv10_gap_without_spin_orbit_coupling_eV": 0.82, "spin_orbit_coupling_included": true, "bare_ionisation_energy_eV": 5.82, "bare_electron_affinity_eV": 4.23}, "film": {"formula": "B13C2", "space_group": "R-3m", "lattice_lengths_A": [5.644, 5.644, 12.078], "face": "(0001)", "cells_in_the_ending": 1, "outer_planes_before_relaxing": "B, B₃ at 0.6 Å, B₃C at 1.6 Å, B₃C at 2.4 Å", "on_the_relaxed_bare_face": "each element's outermost atom lies at a depth of 0.0 Å for B and 0.9 Å for C", "note": "The lattice lengths are the unstrained crystal's, and the bare levels the strained film's.", "bare_work_function_eV": 4.72}, "fit": "2 cells of B₁₃C₂(0001) on 3 of InGaN₂(010), with [11-20] along [001], in 54.6 Å² and 186 atoms; the film is strained by +2.5% and −3.4% in the plane and +0.4% along its normal", "values": {"electron_barrier_eV": -0.19, "hole_barrier_eV": 1.79, "work_of_separation_J_per_m2": 3.32, "shortest_distance_across_A": 1.47, "interface_dipole_eV": 0.68}, "standard_errors": {"electron_barrier_eV": 0.2, "hole_barrier_eV": 0.2, "interface_dipole_eV": 0.2}, "definitions": {"electron_barrier_eV": "The substrate's conduction edge less the Fermi level.", "hole_barrier_eV": "The Fermi level less the substrate's valence edge.", "work_of_separation_J_per_m2": "The energy to part the interface into two relaxed slabs, with the film still strained.", "shortest_distance_across_A": "The shortest distance between an atom of the substrate and one of the film.", "interface_dipole_eV": "How far joining raises the film's levels against the substrate's, from where a common vacuum level puts them.", "standard_errors": "Rough allowances for tied endings, a field in a slab, charge in r²SCAN's bands or a semimetal's gap on the k-mesh. They aren't statistical, and leave out the method's own error."}, "search": ["the learned potential PET-MAD, with D3's dispersion, relaxed 48 placings of 6 pairs of endings, and has a work of separation of 3.71 J/m² for this one, against its own bare slabs", "InGaN₂ ends, before relaxing and in one cell of its face, in InN, GaN at 1.0 Å, GaN at 2.8 Å", "B₁₃C₂ ends, before relaxing and in one cell of its face, in B, B₃ at 0.6 Å, B₃C at 1.6 Å, B₃C at 2.4 Å", "InGaN₂'s indices are on its ordered cell's axes, and its (010) is the (10-10) face of its parent wurtzite"], "other_endings": ["with InGaN₂ ending in GaN, InN at 1.0 Å, the search's own cells rank 0.26 J/m² behind in the same DFT, and that pair was taken no further", "with B₁₃C₂ ending in B₃, B₃C at 1.0 Å, B₃C at 1.7 Å, B₃ at 2.7 Å, the search's own cells rank 0.76 J/m² behind in the same DFT, and that pair was taken no further"], "bonding": "shortest distance across 1.47 Å (B–N, the film's atom first); contacts within 1.17 times their covalent radii and 0.7 Å of both atoms' shortest: B–N 7.3 per nm² at 1.47–1.56 Å, B–In 7.3 per nm² at 2.13–2.63 Å", "structure": {"cell_A": [[0.0, 5.45, 0.0], [-10.023, 0.0, 0.0], [0.0, 0.0, 48.0]], "symbols": "In N Ga N N Ga N In In N Ga N N Ga N In In N Ga N N Ga N In In N Ga N N Ga N In In N Ga N N Ga N In In N Ga N N Ga N In In N Ga N N Ga N In In N Ga N N Ga N In In N Ga N N Ga N In In N Ga N N Ga N In In N Ga N N Ga N In In N Ga N N Ga N In B B B C B B B B B B C B B B B B B B C B B B B B B C B B B B B B B C B B B B B B C B B B B B B B C B B B B B B C B B B B B B B C B B B B B B C B B B B B B B C B B B B B B C B B B B", "substrate_atoms": 96, "positions_from_the_learned_potential_A": [[-6.68, 5.25, 7.27], [-6.68, 3.22, 7.04], [-5.01, 2.71, 7.88], [-5.01, 0.78, 8.08], [-5.01, 3.5, 9.73], [-5.01, 5.43, 9.9], [-6.68, 0.57, 10.76], [-6.68, 2.74, 10.8], [-6.68, 5.45, 12.84], [-6.68, 3.28, 12.9], [-5.01, 2.72, 13.81], [-5.01, 0.77, 13.91], [-5.01, 3.5, 15.59], [-5.01, 5.44, 15.69], [-6.68, 0.55, 16.6], [-6.68, 2.72, 16.66], [-6.68, 5.45, 18.69], [-6.68, 3.28, 18.75], [-5.01, 2.72, 19.66], [-5.01, 0.77, 19.76], [-5.01, 3.5, 21.44], [-5.01, 5.44, 21.54], [-6.68, 0.55, 22.45], [-6.68, 2.72, 22.51], [-6.72, 5.44, 24.48], [-6.68, 3.28, 24.56], [-4.99, 2.74, 25.43], [-4.99, 0.8, 25.56], [-4.99, 3.52, 27.17], [-5.32, 5.33, 27.15], [-6.64, 0.67, 28.24], [-6.69, 2.84, 28.33], [-3.34, 5.25, 7.27], [-3.34, 3.22, 7.04], [-1.67, 2.71, 7.88], [-1.67, 0.78, 8.08], [-1.67, 3.5, 9.73], [-1.67, 5.43, 9.9], [-3.34, 0.57, 10.76], [-3.34, 2.74, 10.8], [-3.34, 5.45, 12.84], [-3.34, 3.28, 12.9], [-1.67, 2.72, 13.81], [-1.67, 0.77, 13.91], [-1.67, 3.5, 15.59], [-1.67, 5.44, 15.69], [-3.34, 0.55, 16.6], [-3.34, 2.72, 16.66], [-3.34, 5.45, 18.69], [-3.34, 3.28, 18.75], [-1.67, 2.72, 19.66], [-1.67, 0.77, 19.76], [-1.67, 3.5, 21.44], [-1.67, 5.44, 21.54], [-3.34, 0.55, 22.45], [-3.34, 2.72, 22.51], [-3.28, 5.44, 24.55], [-3.31, 3.27, 24.59], [-1.69, 2.73, 25.6], [-1.66, 0.78, 25.78], [-1.8, 3.53, 27.36], [-1.5, 0.0, 27.55], [-2.49, 0.79, 29.1], [-3.43, 2.77, 28.6], [-0.0, 5.25, 7.27], [-10.02, 3.22, 7.04], [-8.35, 2.71, 7.88], [-8.35, 0.78, 8.08], [-8.35, 3.5, 9.73], [-8.35, 5.43, 9.9], [-10.02, 0.57, 10.76], [-10.02, 2.74, 10.8], [0.0, 5.45, 12.84], [0.0, 3.28, 12.9], [-8.35, 2.72, 13.81], [-8.35, 0.77, 13.91], [-8.35, 3.5, 15.59], [-8.35, 5.44, 15.69], [0.0, 0.55, 16.6], [0.0, 2.72, 16.66], [0.0, 5.45, 18.69], [0.0, 3.28, 18.75], [-8.35, 2.72, 19.66], [-8.35, 0.77, 19.76], [-8.35, 3.5, 21.44], [-8.35, 5.44, 21.54], [0.0, 0.55, 22.45], [0.0, 2.72, 22.51], [-0.04, 0.01, 24.54], [-0.04, 3.28, 24.61], [-8.36, 2.73, 25.44], [-8.37, 0.79, 25.61], [-8.27, 3.56, 27.12], [-8.36, 0.03, 27.37], [-9.83, 5.43, 28.6], [-9.93, 3.21, 28.43], [-2.95, 1.22, 40.96], [-4.36, 0.4, 40.95], [-4.36, 2.03, 40.94], [-7.17, 1.21, 40.16], [-5.62, 1.21, 40.05], [-3.0, 2.67, 40.04], [-3.0, 5.2, 40.05], [-7.18, 3.94, 39.42], [-4.76, 5.22, 39.41], [-4.76, 2.66, 39.4], [-5.62, 3.94, 39.08], [-4.95, 1.21, 38.35], [-3.35, 2.11, 38.35], [-3.35, 0.3, 38.36], [-5.58, 3.96, 37.64], [-6.13, 1.21, 37.04], [-2.71, 3.03, 37.02], [-2.71, 4.83, 37.03], [-5.46, 3.93, 36.23], [-3.87, 3.93, 35.95], [-6.33, 2.62, 35.94], [-6.34, 5.24, 35.95], [-5.49, 1.21, 35.34], [-3.04, 2.51, 35.34], [-3.03, 5.35, 35.34], [-3.91, 1.2, 35.06], [-3.22, 3.92, 34.29], [-6.67, 2.08, 34.28], [-6.67, 0.31, 34.3], [-3.74, 1.29, 33.66], [-4.44, 3.9, 33.06], [-6.04, 3.01, 32.96], [-6.0, 4.78, 33.06], [-3.73, 1.23, 32.22], [-2.15, 1.26, 31.87], [-4.6, 5.36, 32.06], [-4.64, 2.5, 31.94], [-3.77, 3.93, 31.46], [-6.34, 2.5, 31.22], [-6.28, 5.42, 31.46], [-7.16, 1.16, 30.86], [-6.4, 4.06, 30.27], [-4.79, 4.85, 30.36], [-4.91, 3.11, 30.34], [-6.76, 0.26, 29.63], [-7.96, 3.94, 40.96], [-9.37, 3.12, 40.95], [-9.37, 4.75, 40.94], [-2.16, 3.94, 40.16], [-0.61, 3.94, 40.05], [-8.01, 5.39, 40.04], [-8.01, 2.48, 40.05], [-2.16, 1.21, 39.42], [-9.77, 2.49, 39.41], [-9.78, 5.38, 39.4], [-0.61, 1.21, 39.08], [-9.96, 3.93, 38.35], [-8.36, 4.84, 38.35], [-8.36, 3.03, 38.36], [-0.56, 1.23, 37.64], [-1.12, 3.93, 37.04], [-7.72, 0.3, 37.02], [-7.72, 2.1, 37.03], [-0.45, 1.2, 36.23], [-8.88, 1.2, 35.95], [-1.32, 5.35, 35.94], [-1.33, 2.51, 35.95], [-0.48, 3.93, 35.34], [-8.05, 5.23, 35.34], [-8.04, 2.62, 35.34], [-8.92, 3.93, 35.06], [-8.25, 1.21, 34.24], [-1.64, 4.84, 34.25], [-1.64, 3.04, 34.26], [-8.85, 4.01, 33.62], [-9.42, 1.23, 32.88], [-0.97, 0.33, 32.89], [-1.01, 2.15, 32.9], [-8.75, 3.97, 32.17], [-7.15, 3.92, 31.92], [-9.64, 2.66, 31.84], [-9.61, 5.26, 31.77], [-8.78, 1.22, 31.14], [-1.3, 5.25, 31.25], [-1.41, 2.72, 31.16], [-2.3, 4.08, 30.83], [-1.52, 1.21, 30.23], [-0.01, 2.13, 30.25], [-9.99, 0.42, 30.05], [-3.15, 5.14, 29.81]], "relaxed_positions_A": [[-6.68, 5.25, 7.27], [-6.68, 3.22, 7.04], [-5.01, 2.71, 7.88], [-5.01, 0.78, 8.08], [-5.01, 3.5, 9.73], [-5.01, 5.43, 9.9], [-6.68, 0.57, 10.76], [-6.68, 2.74, 10.8], [-6.68, 5.45, 12.84], [-6.68, 3.28, 12.9], [-5.01, 2.72, 13.81], [-5.01, 0.77, 13.91], [-5.01, 3.5, 15.59], [-5.01, 5.44, 15.69], [-6.68, 0.55, 16.6], [-6.68, 2.72, 16.66], [-6.68, 5.45, 18.69], [-6.68, 3.28, 18.75], [-5.01, 2.72, 19.66], [-5.01, 0.77, 19.76], [-5.01, 3.5, 21.44], [-5.01, 5.44, 21.54], [-6.68, 0.55, 22.45], [-6.68, 2.72, 22.51], [-6.71, 5.45, 24.51], [-6.65, 3.28, 24.56], [-4.98, 2.74, 25.47], [-4.99, 0.79, 25.6], [-4.98, 3.5, 27.22], [-5.28, 5.34, 27.23], [-6.69, 0.68, 28.24], [-6.73, 2.84, 28.33], [-3.34, 5.25, 7.27], [-3.34, 3.22, 7.04], [-1.67, 2.71, 7.88], [-1.67, 0.78, 8.08], [-1.67, 3.5, 9.73], [-1.67, 5.43, 9.9], [-3.34, 0.57, 10.76], [-3.34, 2.74, 10.8], [-3.34, 5.45, 12.84], [-3.34, 3.28, 12.9], [-1.67, 2.72, 13.81], [-1.67, 0.77, 13.91], [-1.67, 3.5, 15.59], [-1.67, 5.44, 15.69], [-3.34, 0.55, 16.6], [-3.34, 2.72, 16.66], [-3.34, 5.45, 18.69], [-3.34, 3.28, 18.75], [-1.67, 2.72, 19.66], [-1.67, 0.77, 19.76], [-1.67, 3.5, 21.44], [-1.67, 5.44, 21.54], [-3.34, 0.55, 22.45], [-3.34, 2.72, 22.51], [-3.29, 5.45, 24.57], [-3.32, 3.28, 24.58], [-1.68, 2.75, 25.58], [-1.66, 0.8, 25.75], [-1.76, 3.56, 27.29], [-1.53, 0.03, 27.55], [-2.63, 0.82, 29.06], [-3.34, 2.86, 28.59], [-0.0, 5.25, 7.27], [-10.02, 3.22, 7.04], [-8.35, 2.71, 7.88], [-8.35, 0.78, 8.08], [-8.35, 3.5, 9.73], [-8.35, 5.43, 9.9], [-10.02, 0.57, 10.76], [-10.02, 2.74, 10.8], [0.0, 5.45, 12.84], [0.0, 3.28, 12.9], [-8.35, 2.72, 13.81], [-8.35, 0.77, 13.91], [-8.35, 3.5, 15.59], [-8.35, 5.44, 15.69], [0.0, 0.55, 16.6], [0.0, 2.72, 16.66], [0.0, 5.45, 18.69], [0.0, 3.28, 18.75], [-8.35, 2.72, 19.66], [-8.35, 0.77, 19.76], [-8.35, 3.5, 21.44], [-8.35, 5.44, 21.54], [0.0, 0.55, 22.45], [0.0, 2.72, 22.51], [-0.03, 0.01, 24.56], [-0.03, 3.29, 24.59], [-8.36, 2.74, 25.44], [-8.37, 0.81, 25.6], [-8.27, 3.58, 27.11], [-8.38, 0.05, 27.38], [-9.88, 5.43, 28.59], [-9.93, 3.23, 28.44], [-3.08, 1.21, 40.95], [-4.48, 0.39, 40.94], [-4.49, 2.02, 40.93], [-7.3, 1.21, 40.15], [-5.75, 1.2, 40.03], [-3.13, 2.66, 40.03], [-3.13, 5.2, 40.03], [-7.3, 3.93, 39.41], [-4.89, 5.21, 39.4], [-4.89, 2.65, 39.38], [-5.75, 3.93, 39.07], [-5.07, 1.2, 38.34], [-3.48, 2.1, 38.34], [-3.47, 0.29, 38.35], [-5.7, 3.95, 37.63], [-6.26, 1.2, 37.03], [-2.84, 3.02, 37.01], [-2.84, 4.82, 37.01], [-5.59, 3.92, 36.22], [-4.0, 3.92, 35.94], [-6.46, 2.62, 35.93], [-6.47, 5.23, 35.93], [-5.62, 1.2, 35.33], [-3.16, 2.5, 35.33], [-3.16, 5.34, 35.33], [-4.04, 1.2, 35.05], [-3.34, 3.92, 34.28], [-6.79, 2.08, 34.26], [-6.81, 0.32, 34.28], [-3.88, 1.24, 33.64], [-4.55, 3.93, 33.03], [-6.17, 3.01, 32.97], [-6.12, 4.79, 33.02], [-3.86, 1.23, 32.2], [-2.27, 1.23, 31.85], [-4.75, 5.38, 32.01], [-4.75, 2.5, 31.92], [-3.91, 3.96, 31.41], [-6.49, 2.51, 31.24], [-6.45, 5.46, 31.44], [-7.31, 1.2, 30.85], [-6.56, 4.07, 30.26], [-4.95, 4.87, 30.33], [-5.11, 3.17, 30.38], [-6.85, 0.29, 29.65], [-8.09, 3.93, 40.95], [-9.5, 3.12, 40.94], [-9.5, 4.75, 40.93], [-2.29, 3.93, 40.15], [-0.74, 3.93, 40.03], [-8.14, 5.39, 40.03], [-8.14, 2.47, 40.03], [-2.29, 1.2, 39.41], [-9.9, 2.48, 39.4], [-9.9, 5.37, 39.38], [-0.74, 1.21, 39.07], [-10.09, 3.92, 38.34], [-8.49, 4.83, 38.34], [-8.49, 3.02, 38.35], [-0.69, 1.23, 37.63], [-1.24, 3.92, 37.03], [-7.85, 0.3, 37.01], [-7.85, 2.1, 37.01], [-0.58, 1.2, 36.22], [-9.01, 1.19, 35.94], [-1.45, 5.34, 35.93], [-1.46, 2.5, 35.93], [-0.61, 3.93, 35.33], [-8.17, 5.23, 35.33], [-8.17, 2.62, 35.33], [-9.05, 3.92, 35.05], [-8.38, 1.2, 34.23], [-1.76, 4.83, 34.24], [-1.77, 3.03, 34.24], [-8.99, 3.94, 33.61], [-9.56, 1.21, 32.89], [-1.13, 0.3, 32.89], [-1.15, 2.13, 32.91], [-8.89, 3.96, 32.15], [-7.3, 3.94, 31.9], [-9.78, 2.65, 31.86], [-9.75, 5.25, 31.79], [-8.92, 1.22, 31.17], [-1.41, 5.24, 31.19], [-1.53, 2.7, 31.18], [-2.43, 4.05, 30.75], [-1.64, 1.21, 30.21], [-0.13, 2.13, 30.25], [-10.09, 0.42, 30.06], [-3.31, 5.13, 29.76]], "largest_force_eV_per_A": 0.063}, "notes_on_the_results": {"warnings": ["The Fermi level has reached r²SCAN's own conduction band, whose carriers hold it back, so the barriers are less sure. The edges are read just behind the relaxed atoms.", "A negative barrier's size isn't reliable, since the edges were corrected after the charge had settled, and the k-mesh misses the band's extremum. It means that there is little or no barrier, and that the other is about the gap.", "The joined cell has rearranged, moving an atom of B in B₁₃C₂ by 1.6 Å, and another search could end elsewhere.", "Alone, the slab of B₁₃C₂ has rearranged, moving an atom of B by 1.2 Å. Its bare levels are that slab's, and the work is measured against it.", "The joined cell is the search's own, and wasn't started again from the lower bare film, so it may not be the lowest. A lower one would have a higher work, and could have another line-up and dipole.", "The comparison with measurements had each search's own bare slabs and joined cell, so it doesn't test a work that is found this way."]}, "run_times": ["structure search with the learned potential PET-MAD and D3 (186 atoms): 533 s on 16 vCPUs (AMD EPYC).", "r²SCAN+rVV10 potentials and edges of a bulk crystal in our DFT code (8 atoms): 4 s on 16 vCPUs (AMD EPYC).", "HSE06 band edges of a bulk crystal in our DFT code (8 atoms): 22 s on 16 vCPUs (AMD EPYC).", "r²SCAN+rVV10 relaxation of a slab in our DFT code, 7 runs (90 to 186 atoms): 47 to 1,036 s each on 16 vCPUs (AMD EPYC, Intel Xeon).", "r²SCAN+rVV10 single point of a slab in our DFT code, 7 runs (90 to 186 atoms): 33 to 536 s each on 16 vCPUs (AMD EPYC, Intel Xeon).", "r²SCAN+rVV10 relaxation of the film that starts from the table's slab in our DFT code (90 atoms): 193 s on 16 vCPUs (Intel Xeon).", "r²SCAN+rVV10 single point of the film that starts from the table's slab in our DFT code (90 atoms): 109 s on 16 vCPUs (Intel Xeon).", "HSE06 band edges of InGaN₂, at listed points and over the zone, in our DFT code (8 atoms): 9 s on 16 vCPUs (AMD EPYC)."]}